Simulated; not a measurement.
{"series": "On amorphous GaF₃, one Ga atom takes one NH₃ after another", "what_changes": "their number", "about": "These values are gathered from the members' own records, and the series may have further members that aren't given here. A pair of members is compared in the methods that have both. The methods disagree on it if two put it in opposite orders, each by more than any stated margin, and it's otherwise too close to tell if one is within that margin. Signs are counted likewise. A percentage is null where the mean size is within the margin. Agreement between methods doesn't show that they're right.", "quantities": [{"quantity": "the energy to take up the last ligand, in eV", "methods_and_checks": ["A model of a step in thermal atomic layer etching. Materials and reagents are varied systematically, so this pair needn't be a known or workable etch. Each value is the energy of its equation's right side less the left, so a large positive one is a very unfavourable step. What isn't in square brackets is a gas. Each gas is the one written molecule, though some would condense or form dimers, as those of Al and Ga do strongly. Plane-wave PAW DFT, with no zero-point terms. Learned potentials proposed the structures, r²SCAN+rVV10 converged them, and any other method is a single point on those. RPBE has no dispersion term, so can put a state that dispersion binds, as it does a large adsorbed molecule, far too high. This sort of step hasn't been checked against measurements on surfaces. With two or more ligands on the atom, one search alone can miss a far lower form. "], "members": [{"member": "1", "note": "[surface] + NH₃ → [Ga with 1 NH₃]. Its own record lists a doubt.", "r²SCAN+rVV10": -1.7, "HSE06-D3(BJ)": -1.55, "rev-vdW-DF2": -1.48, "RPBE": -0.74, "ωB97M-V": -1.59}, {"member": "2", "note": "[Ga with 1 NH₃] + NH₃ → [Ga with 2 NH₃]. Its own record lists a doubt.", "r²SCAN+rVV10": -1.91, "HSE06-D3(BJ)": -1.63, "rev-vdW-DF2": -1.68, "RPBE": -0.9, "ωB97M-V": -1.82}], "agreement": {"margin": 0.03, "all methods but RPBE": {"on_each_member's_sign": {"agree": 2, "disagree": 0}, "on_each_pair's_order": {"agree": 1, "disagree": 0}}, "all methods": {"on_each_member's_sign": {"agree": 2, "disagree": 0}, "on_each_pair's_order": {"agree": 1, "disagree": 0}}, "HSE06-D3(BJ) against r²SCAN+rVV10": {"on_each_member's_sign": {"agree": 2, "disagree": 0}, "on_each_pair's_order": {"agree": 1, "disagree": 0}, "mean_difference": 0.215, "mean_absolute_difference_as_percent_of_the_mean_size": 11.9, "mean_absolute_difference_in_changes_between_members_as_percent_of_their_mean_size": 61.9}, "rev-vdW-DF2 against r²SCAN+rVV10": {"on_each_member's_sign": {"agree": 2, "disagree": 0}, "on_each_pair's_order": {"agree": 1, "disagree": 0}, "mean_difference": 0.225, "mean_absolute_difference_as_percent_of_the_mean_size": 12.5, "mean_absolute_difference_in_changes_between_members_as_percent_of_their_mean_size": 4.8}, "ωB97M-V against r²SCAN+rVV10": {"on_each_member's_sign": {"agree": 2, "disagree": 0}, "on_each_pair's_order": {"agree": 1, "disagree": 0}, "mean_difference": 0.1, "mean_absolute_difference_as_percent_of_the_mean_size": 5.5, "mean_absolute_difference_in_changes_between_members_as_percent_of_their_mean_size": 9.5}, "RPBE against r²SCAN+rVV10": {"on_each_member's_sign": {"agree": 2, "disagree": 0}, "on_each_pair's_order": {"agree": 1, "disagree": 0}, "mean_difference": 0.985, "mean_absolute_difference_as_percent_of_the_mean_size": 54.6, "mean_absolute_difference_in_changes_between_members_as_percent_of_their_mean_size": 23.8}}}, {"quantity": "the energy for the atom to leave with its ligands, in eV", "methods_and_checks": ["A model of a step in thermal atomic layer etching. Materials and reagents are varied systematically, so this pair needn't be a known or workable etch. Each value is the energy of its equation's right side less the left, so a large positive one is a very unfavourable step. What isn't in square brackets is a gas. Each gas is the one written molecule, though some would condense or form dimers, as those of Al and Ga do strongly. Plane-wave PAW DFT, with no zero-point terms. Learned potentials proposed the structures, r²SCAN+rVV10 converged them, and any other method is a single point on those. RPBE has no dispersion term, so can put a state that dispersion binds, as it does a large adsorbed molecule, far too high. This sort of step hasn't been checked against measurements on surfaces. With two or more ligands on the atom, one search alone can miss a far lower form. "], "members": [{"member": "1", "note": "[Ga with 1 NH₃] → [vacancy] + GaF₃(NH₃). In r²SCAN+rVV10 the vacancy can heal by 0.1 eV. Its own record lists a doubt.", "r²SCAN+rVV10": 3.07, "HSE06-D3(BJ)": 2.68, "rev-vdW-DF2": 2.39, "RPBE": 1.12, "ωB97M-V": 2.91}, {"member": "2", "note": "[Ga with 2 NH₃] → [vacancy] + GaF₃(NH₃)₂. In r²SCAN+rVV10 the vacancy can heal by 0.1 eV. Its own record lists a doubt.", "r²SCAN+rVV10": 3.96, "HSE06-D3(BJ)": 3.39, "rev-vdW-DF2": 3.2, "RPBE": 1.4, "ωB97M-V": 3.78}], "agreement": {"margin": 0.03, "all methods but RPBE": {"on_each_member's_sign": {"agree": 2, "disagree": 0}, "on_each_pair's_order": {"agree": 1, "disagree": 0}}, "all methods": {"on_each_member's_sign": {"agree": 2, "disagree": 0}, "on_each_pair's_order": {"agree": 1, "disagree": 0}}, "HSE06-D3(BJ) against r²SCAN+rVV10": {"on_each_member's_sign": {"agree": 2, "disagree": 0}, "on_each_pair's_order": {"agree": 1, "disagree": 0}, "mean_difference": -0.48, "mean_absolute_difference_as_percent_of_the_mean_size": 13.7, "mean_absolute_difference_in_changes_between_members_as_percent_of_their_mean_size": 20.2}, "rev-vdW-DF2 against r²SCAN+rVV10": {"on_each_member's_sign": {"agree": 2, "disagree": 0}, "on_each_pair's_order": {"agree": 1, "disagree": 0}, "mean_difference": -0.72, "mean_absolute_difference_as_percent_of_the_mean_size": 20.5, "mean_absolute_difference_in_changes_between_members_as_percent_of_their_mean_size": 9.0}, "ωB97M-V against r²SCAN+rVV10": {"on_each_member's_sign": {"agree": 2, "disagree": 0}, "on_each_pair's_order": {"agree": 1, "disagree": 0}, "mean_difference": -0.17, "mean_absolute_difference_as_percent_of_the_mean_size": 4.8, "mean_absolute_difference_in_changes_between_members_as_percent_of_their_mean_size": 2.2}, "RPBE against r²SCAN+rVV10": {"on_each_member's_sign": {"agree": 2, "disagree": 0}, "on_each_pair's_order": {"agree": 1, "disagree": 0}, "mean_difference": -2.25, "mean_absolute_difference_as_percent_of_the_mean_size": 64.2, "mean_absolute_difference_in_changes_between_members_as_percent_of_their_mean_size": 68.5}}}, {"quantity": "the energy of the whole removal from this site, in eV", "methods_and_checks": ["A model of a step in thermal atomic layer etching. Materials and reagents are varied systematically, so this pair needn't be a known or workable etch. Each value is the energy of its equation's right side less the left, so a large positive one is a very unfavourable step. What isn't in square brackets is a gas. Each gas is the one written molecule, though some would condense or form dimers, as those of Al and Ga do strongly. Plane-wave PAW DFT, with no zero-point terms. Learned potentials proposed the structures, r²SCAN+rVV10 converged them, and any other method is a single point on those. RPBE has no dispersion term, so can put a state that dispersion binds, as it does a large adsorbed molecule, far too high. This sort of step hasn't been checked against measurements on surfaces. With two or more ligands on the atom, one search alone can miss a far lower form. "], "members": [{"member": "1", "note": "[surface] + NH₃ → [vacancy] + GaF₃(NH₃). In r²SCAN+rVV10 the vacancy can heal by 0.1 eV. Its own record lists a doubt.", "r²SCAN+rVV10": 1.37, "HSE06-D3(BJ)": 1.12, "rev-vdW-DF2": 0.91, "RPBE": 0.38, "ωB97M-V": 1.32}, {"member": "2", "note": "[surface] + 2 NH₃ → [vacancy] + GaF₃(NH₃)₂. In r²SCAN+rVV10 the vacancy can heal by 0.1 eV. Its own record lists a doubt.", "r²SCAN+rVV10": 0.36, "HSE06-D3(BJ)": 0.21, "rev-vdW-DF2": 0.03, "RPBE": -0.24, "ωB97M-V": 0.37}], "agreement": {"margin": 0.03, "all methods but RPBE": {"on_each_member's_sign": {"agree": 1, "disagree": 0, "too_close_to_tell": 1}, "on_each_pair's_order": {"agree": 1, "disagree": 0}}, "all methods": {"on_each_member's_sign": {"agree": 1, "disagree": 1}, "on_each_pair's_order": {"agree": 1, "disagree": 0}}, "HSE06-D3(BJ) against r²SCAN+rVV10": {"on_each_member's_sign": {"agree": 2, "disagree": 0}, "on_each_pair's_order": {"agree": 1, "disagree": 0}, "mean_difference": -0.2, "mean_absolute_difference_as_percent_of_the_mean_size": 23.1, "mean_absolute_difference_in_changes_between_members_as_percent_of_their_mean_size": 9.9}, "rev-vdW-DF2 against r²SCAN+rVV10": {"on_each_member's_sign": {"agree": 1, "disagree": 0, "too_close_to_tell": 1}, "on_each_pair's_order": {"agree": 1, "disagree": 0}, "mean_difference": -0.395, "mean_absolute_difference_as_percent_of_the_mean_size": 45.7, "mean_absolute_difference_in_changes_between_members_as_percent_of_their_mean_size": 12.9}, "ωB97M-V against r²SCAN+rVV10": {"on_each_member's_sign": {"agree": 2, "disagree": 0}, "on_each_pair's_order": {"agree": 1, "disagree": 0}, "mean_difference": -0.02, "mean_absolute_difference_as_percent_of_the_mean_size": 3.5, "mean_absolute_difference_in_changes_between_members_as_percent_of_their_mean_size": 5.9}, "RPBE against r²SCAN+rVV10": {"on_each_member's_sign": {"agree": 1, "disagree": 1}, "on_each_pair's_order": {"agree": 1, "disagree": 0}, "mean_difference": -0.795, "mean_absolute_difference_as_percent_of_the_mean_size": 91.9, "mean_absolute_difference_in_changes_between_members_as_percent_of_their_mean_size": 38.6}}}]}